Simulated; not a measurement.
{"formula": "SrZnCmRuO6", "space_group": "Pc", "property": "magnetic ground state among collinear orders", "method": {"name": "r²SCAN", "program": "dft", "known_error": "On compounds of Ce, Yb and the actinides in our tests, it told rightly whether a magnet has a net moment or is an antiferromagnet in 29 of 41, and gave moments to 30 of 43 that have no magnetic order."}, "notes": ["The moments are spins alone, and a site's is that within a sphere whose radius is about 0.4 of its atom's shortest bond. That holds only a third to three quarters of a 4d or 5d ion's spin.", "A label such as O1 counts that element's sites, in the structure's order.", "The values with spin–orbit coupling rest on a further run, with no atom moved and the spins started along c. All the others leave it out.", "Nearly all the compounds of Cm from which the hull is built are copies of like elements' compounds, so a missing competing phase is likelier than usual.", "The fillings of the 5f orbitals in these states weren't compared, so some of the difference between them may not be a coupling of the spins.", "With spin–orbit coupling a gap in r²SCAN is usually too narrow, so it needn't be nearer the real one than the gap without.", "The magnetic orders were compared without spin–orbit coupling, which is strong on Ru, and can change which is lowest."], "caution": "Some of these results are doubtful; see the notes after them.", "structure": {"cell": {"a": 5.518, "b": 5.657, "c": 9.548, "beta": 125.22}, "sites": [["Sr", "2a", 0, 0.211, 0], ["Zn", "2a", 0.2567, 0.2394, 0.7486], ["Cm", "2a", 0.5215, 0.3095, 0.4993], ["Ru", "2a", 0.7573, 0.2471, 0.2507], ["O", "2a", 0.0992, 0.2324, 0.4937], ["O", "2a", 0.447, 0.2766, 0.0074], ["O", "2a", 0.5139, 0.0575, 0.2983], ["O", "2a", 0.5904, 0.4784, 0.7932], ["O", "2a", 0.8956, 0.0414, 0.7023], ["O", "2a", 0.9961, 0.4591, 0.2139]], "relaxed_in": "r²SCAN", "starting_structure": "a guess, made by putting other elements into another crystal's structure, with its cell estimated from like compounds, by learned potentials and a fit to DFT's volumes"}, "values": {"magnetic_order": "antiferromagnetic", "kind_of_order_is_decided_in_this_method": false, "net_moment_μB_per_formula_unit": 0.0, "site_moments_μB": {"Cm": [6.37, -6.37], "Ru": [1.54, -1.54], "O1": [0.09, -0.09], "O2": [0.12, -0.12], "O3": [0.12, -0.12], "O4": [0.11, -0.11], "O5": [0.13, -0.13], "O6": [0.13, -0.13]}, "with_spin_orbit": {"sizes_of_spin_moments_μB": {"Cm": 6.19, "Ru": 1.53}}, "without_it_on_the_same_k_points": {"sizes_of_spin_moments_μB": {"Cm": 6.37, "Ru": 1.54}}, "list_of_orders": [{"order": "the ground state's order (spins opposed in all of the Cm–Ru pairs at 3.21 Å, all at 3.33 Å, none at 3.45 Å, all at 3.70 Å and half of the Cm–Cm pairs at 5.26 Å)", "energy_meV_per_magnetic_atom": -33}, {"order": "spins opposed in all of the Cm–Ru pairs at 3.21 Å, all at 3.33 Å, all at 3.45 Å, none at 3.70 Å and none of the Cm–Cm pairs at 5.26 Å", "energy_meV_per_magnetic_atom": -33}, {"order": "Cm opposed to Ru (spins opposed in all of the Cm–Ru pairs at 3.21 Å, all at 3.33 Å, all at 3.45 Å, all at 3.70 Å and none of the Cm–Cm pairs at 5.26 Å)", "energy_meV_per_magnetic_atom": -32}, {"order": "spins opposed in all of the Cm–Ru pairs at 3.21 Å, none at 3.33 Å, none at 3.45 Å, all at 3.70 Å and all of the Cm–Cm pairs at 5.26 Å", "energy_meV_per_magnetic_atom": -27}, {"order": "parallel spins", "energy_meV_per_magnetic_atom": 0}]}, "ground_state": {"method": "r²SCAN", "program": "dft", "energy_above_hull_meV_per_atom": 8}, "notes_on_the_results": {"notes": ["By their coarse meshes of k-points, the list's energies can be several meV off.", "The magnetic order is undecided, since the lowest states are too close to rank with confidence. One of them has a net moment of 4.0 μB per formula unit, and the values are for another. Spins are opposed in all of the Cm–Ru pairs at 3.19 Å and in all at 3.32 Å. The spins form (100) layers 1.1 to 3.4 Å apart, two up and two down. The pairs that O bridges at over 140° are Cm–O–Cm at 5.24 Å (164 to 165°), half opposed.", "This is the lowest state found from 18 collinear starts. The list's distances and energies, per Cm or Ru atom, are from rougher runs with fewer k-points, on the structure relaxed from parallel spins. With the two compared states relaxed and with the full k-points, this state lies 35 meV per Cm or Ru atom below parallel spins. The gap depends on the order: in r²SCAN and on the same k-points, another state, with a net moment of 4.0 μB per formula unit, has a gap that is 0.18 eV narrower. The list leaves out further states, from −30 up.", "The ground state's band edges weren't searched for again with spin–orbit coupling, so its gap with that may be too wide.", "Without a U, the gap in r²SCAN of a compound with moments on an open d shell can be several times too narrow."]}}